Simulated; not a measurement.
{"series": "added HX (0.9 per nm², or 1/4 for each (1×1) cell of the unreconstructed face), on a rearranged form of bare monoclinic ZrO₂(001)", "what_changes": "the halogen X", "about": "These values are gathered from the members' own records, and the series may have further members that aren't given here. A pair of members is compared in the methods that have both. The methods disagree on it if two put it in opposite orders, each by more than any stated margin, and it's otherwise too close to tell if one is within that margin. Signs are counted likewise. A percentage is null where the mean size is within the margin. Agreement between methods doesn't show that they're right.", "quantities": [{"quantity": "the mean energy of HX(g) → HX(surface, split or whole), in eV", "methods_and_checks": ["r²SCAN+rVV10, on the lowest structures that a search on learned potentials and DFT's relaxations found. A mean or a change counts from the starting surface. RPBE, rev-vdW-DF2 and HSE06 are single points on the r²SCAN+rVV10 structures and lattice, and of those only rev-vdW-DF2 has dispersion. The cell keeps the untreated lattice, so a modified layer can be strained. Energies have no zero-point, thermal or spin–orbit terms, and none is a barrier. These values haven't been checked against measurements. The starting surface is a rearranged form, which a search with nothing added found below the surface as it was first made."], "members": [{"member": "F", "note": "The added atoms lie on the surface, and break none of its back bonds. Still whole: 0 of the 1 HF.", "r²SCAN+rVV10": -2.75, "RPBE": -2.01, "rev-vdW-DF2": -2.49, "HSE06": -2.37}, {"member": "Cl", "note": "The added atoms lie on the surface, and break none of its back bonds. Still whole: 0 of the 1 HCl.", "r²SCAN+rVV10": -2.86, "RPBE": -1.87, "rev-vdW-DF2": -2.56, "HSE06": -2.41}, {"member": "Br", "note": "The added atoms lie on the surface, and break none of its back bonds. Still whole: 0 of the 1 HBr.", "r²SCAN+rVV10": -2.89, "RPBE": -1.84, "rev-vdW-DF2": -2.57, "HSE06": -2.42}], "agreement": {"margin": 0.03, "all methods": {"on_each_member's_sign": {"agree": 3, "disagree": 0}, "on_each_pair's_order": {"agree": 0, "disagree": 2, "too_close_to_tell": 1}}, "RPBE against r²SCAN+rVV10": {"on_each_member's_sign": {"agree": 3, "disagree": 0}, "on_each_pair's_order": {"agree": 0, "disagree": 2, "too_close_to_tell": 1}, "mean_difference": 0.927, "mean_absolute_difference_as_percent_of_the_mean_size": 32.7, "mean_absolute_difference_in_changes_between_members_as_percent_of_their_mean_size": 221.4}, "rev-vdW-DF2 against r²SCAN+rVV10": {"on_each_member's_sign": {"agree": 3, "disagree": 0}, "on_each_pair's_order": {"agree": 2, "disagree": 0, "too_close_to_tell": 1}, "mean_difference": 0.293, "mean_absolute_difference_as_percent_of_the_mean_size": 10.4, "mean_absolute_difference_in_changes_between_members_as_percent_of_their_mean_size": 42.9}, "HSE06 against r²SCAN+rVV10": {"on_each_member's_sign": {"agree": 3, "disagree": 0}, "on_each_pair's_order": {"agree": 2, "disagree": 0, "too_close_to_tell": 1}, "mean_difference": 0.433, "mean_absolute_difference_as_percent_of_the_mean_size": 15.3, "mean_absolute_difference_in_changes_between_members_as_percent_of_their_mean_size": 64.3}}}, {"quantity": "the rise of the vacuum level over the slab's inside, in eV", "methods_and_checks": ["r²SCAN+rVV10, on the lowest structures that a search on learned potentials and DFT's relaxations found. A mean or a change counts from the starting surface. RPBE, rev-vdW-DF2 and HSE06 are single points on the r²SCAN+rVV10 structures and lattice, and of those only rev-vdW-DF2 has dispersion. The cell keeps the untreated lattice, so a modified layer can be strained. Energies have no zero-point, thermal or spin–orbit terms, and none is a barrier. These values haven't been checked against measurements. The starting surface is a rearranged form, which a search with nothing added found below the surface as it was first made."], "members": [{"member": "F", "r²SCAN+rVV10": -0.4, "RPBE": -0.38, "rev-vdW-DF2": -0.39, "HSE06": -0.41}, {"member": "Cl", "r²SCAN+rVV10": -0.25, "RPBE": -0.23, "rev-vdW-DF2": -0.26, "HSE06": -0.26}, {"member": "Br", "r²SCAN+rVV10": -0.23, "RPBE": -0.21, "rev-vdW-DF2": -0.24, "HSE06": -0.24}], "agreement": {"margin": 0.03, "all methods": {"on_each_member's_sign": {"agree": 3, "disagree": 0}, "on_each_pair's_order": {"agree": 2, "disagree": 0, "too_close_to_tell": 1}}, "RPBE against r²SCAN+rVV10": {"on_each_member's_sign": {"agree": 3, "disagree": 0}, "on_each_pair's_order": {"agree": 2, "disagree": 0, "too_close_to_tell": 1}, "mean_difference": 0.02, "mean_absolute_difference_as_percent_of_the_mean_size": 6.8, "mean_absolute_difference_in_changes_between_members_as_percent_of_their_mean_size": 0.0}, "rev-vdW-DF2 against r²SCAN+rVV10": {"on_each_member's_sign": {"agree": 3, "disagree": 0}, "on_each_pair's_order": {"agree": 2, "disagree": 0, "too_close_to_tell": 1}, "mean_difference": -0.00333, "mean_absolute_difference_as_percent_of_the_mean_size": 3.4, "mean_absolute_difference_in_changes_between_members_as_percent_of_their_mean_size": 11.8}, "HSE06 against r²SCAN+rVV10": {"on_each_member's_sign": {"agree": 3, "disagree": 0}, "on_each_pair's_order": {"agree": 2, "disagree": 0, "too_close_to_tell": 1}, "mean_difference": -0.01, "mean_absolute_difference_as_percent_of_the_mean_size": 3.4, "mean_absolute_difference_in_changes_between_members_as_percent_of_their_mean_size": 0.0}}}]}